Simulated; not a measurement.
{"formula": "AsOF3", "space_group": "P1", "property": "phonon spectrum", "method": {"name": "harmonic phonons by finite displacements in r²SCAN+rVV10", "program": "The DFT code for the forces and phonopy 4.13 for the interpolation, with our own scripts for the force constants and sums", "known_error": "In our tests of r²SCAN on insulators without moments, the highest optical frequency at Γ, without any longitudinal shift, was typically 1.3% from the measured one (91 crystals) and the entropy at 298 K 1.2% (62), with nine in ten within about 6 and 4%, but one soft polar mode was 30% too low."}, "notes": ["The force constants are from frozen waves at 8 distinct wavevectors, on a superlattice that is at least 10 Å across.", "The LO–TO splitting is from Born charges and ε∞ found by perturbation theory with r²SCAN.", "The optical frequencies at Γ are without the shift of the longitudinal modes.", "The sums over the modes are given whether or not the crystal survives to each temperature, and leave out anharmonicity and thermal expansion.", "An instability between the calculated wavevectors could be missed, as could a weak one to a uniform strain.", "The Debye temperature is that of a Debye spectrum with the same mean frequency, and can lie far from the usual one, which rests on the sound waves.", "Wavevectors q are in the reciprocal axes of the conventional cell.", "The remaining notes are on the crystal's structure and ground state.", "The gap of a halide in r²SCAN+rVV10 is typically 25 to 35% too narrow, by our tests."], "caution": "Some of these results are doubtful; see the notes after them.", "structure": {"cell": {"a": 5.243, "b": 5.217, "c": 5.27, "alpha": 87.98, "beta": 89.53, "gamma": 118.24}, "sites": [["As", "1a", 0, 0, 0], ["As", "1a", 0.4631, 0.8789, 0.6945], ["O", "1a", 0.1859, 0.7917, 0.8968], ["O", "1a", 0.6999, 0.7674, 0.7862], ["F", "1a", -0.1579, 0.7373, 0.237], ["F", "1a", 0.2812, 0.2141, 0.1847], ["F", "1a", 0.6341, 0.2287, 0.5958], ["F", "1a", 0.3281, 0.7146, 0.4262], ["F", "1a", 0.7966, 0.168, 0.0846], ["F", "1a", 1.1552, 0.2447, 0.7416]], "relaxed_in": "r²SCAN+rVV10", "starting_structure": "a guess, made by putting other elements into another crystal's structure, and relaxing or resizing it with learned potentials"}, "values": {"has_imaginary_modes": false, "highest_frequency_cm-1": 946, "optical_frequencies_at_gamma_cm-1": [50, 80, 111, 133, 177, 184, 195, 231, 248, 252, 284, 290, 332, 364, 371, 372, 390, 486, 534, 618, 662, 711, 729, 776, 797, 841, 905], "highest_longitudinal_frequency_at_gamma_cm-1": 941, "frequencies_at_zone_boundary_cm-1": {"q = (0, 1/2, 0)": [24, 42, 53, 75, 84, 114, 132, 179, 187, 198, 225, 245, 256, 287, 293, 333, 367, 371, 377, 391, 490, 552, 622, 666, 714, 730, 786, 817, 842, 907], "q = (0, 0, 1/2)": [28, 48, 64, 68, 97, 109, 139, 168, 179, 198, 231, 247, 252, 277, 300, 336, 363, 369, 382, 407, 486, 539, 620, 663, 711, 756, 777, 805, 840, 925], "q = (1/2, 0, 0)": [37, 59, 70, 79, 106, 126, 153, 168, 189, 210, 212, 250, 265, 296, 302, 341, 355, 365, 392, 403, 488, 546, 619, 669, 713, 740, 775, 801, 865, 941], "q = (1/2, 0, 1/2)": [45, 66, 69, 76, 117, 120, 149, 174, 190, 209, 215, 247, 276, 286, 294, 332, 350, 362, 393, 407, 487, 550, 622, 667, 713, 734, 779, 805, 861, 931], "q = (1/2, 1/2, 1/2)": [49, 61, 65, 74, 112, 118, 150, 179, 190, 209, 212, 244, 273, 289, 295, 330, 357, 363, 381, 406, 496, 539, 626, 670, 709, 734, 782, 802, 860, 932], "q = (1/2, 1/2, 0)": [50, 67, 70, 75, 104, 116, 154, 170, 191, 206, 210, 247, 262, 299, 302, 338, 364, 366, 386, 394, 501, 533, 624, 676, 712, 731, 778, 799, 865, 941], "q = (0, 1/2, 1/2)": [55, 63, 69, 74, 102, 112, 140, 169, 186, 201, 224, 245, 257, 281, 297, 336, 362, 371, 384, 395, 489, 554, 626, 666, 720, 734, 786, 807, 841, 913]}, "dispersion_cm-1": {"(ζ, 0, 0)": {"ζ = 0": [0, 0, 0, 50, 81, 113, 134, 178, 189, 195, 231, 249, 259, 289, 305, 358, 367, 372, 388, 397, 486, 537, 618, 669, 718, 734, 778, 797, 889, 922], "ζ = 1/4*": [31, 35, 58, 62, 109, 116, 130, 175, 188, 202, 223, 249, 271, 275, 316, 348, 360, 368, 390, 401, 487, 541, 619, 669, 716, 737, 777, 798, 876, 933], "ζ = 1/2": [37, 59, 70, 79, 106, 126, 153, 168, 189, 210, 212, 250, 265, 296, 302, 341, 355, 365, 392, 403, 488, 546, 619, 669, 713, 740, 775, 801, 865, 941]}, "(0, ζ, 0)": {"ζ = 0": [0, 0, 0, 51, 80, 112, 133, 178, 186, 197, 232, 248, 252, 286, 290, 333, 371, 372, 381, 390, 491, 546, 619, 664, 716, 738, 786, 818, 841, 905], "ζ = 1/4*": [12, 26, 48, 59, 80, 113, 133, 178, 187, 198, 228, 247, 254, 286, 291, 333, 369, 372, 379, 390, 491, 549, 620, 665, 715, 734, 786, 817, 842, 906], "ζ = 1/2": [24, 42, 53, 75, 84, 114, 132, 179, 187, 198, 225, 245, 256, 287, 293, 333, 367, 371, 377, 391, 490, 552, 622, 666, 714, 730, 786, 817, 842, 907]}, "(0, 0, ζ)": {"ζ = 0": [0, 0, 0, 50, 81, 112, 133, 177, 185, 195, 231, 249, 252, 285, 299, 336, 365, 372, 385, 404, 487, 537, 620, 663, 714, 754, 778, 804, 842, 926], "ζ = 1/4*": [18, 34, 42, 63, 90, 109, 135, 177, 179, 197, 231, 247, 253, 281, 300, 336, 364, 371, 384, 405, 487, 538, 620, 663, 712, 755, 777, 805, 841, 925], "ζ = 1/2": [28, 48, 64, 68, 97, 109, 139, 168, 179, 198, 231, 247, 252, 277, 300, 336, 363, 369, 382, 407, 486, 539, 620, 663, 711, 756, 777, 805, 840, 925]}}, "density_of_states": {"bin_width_cm-1": 50, "percent_of_modes": [5, 10, 9, 8, 9, 7, 6, 12, 2, 3, 3, 1, 3, 3, 7, 4, 4, 2, 3]}, "mean_frequency_cm-1": 382, "mean_frequency_by_element_cm-1": {"As": 329, "O": 510, "F": 357}, "debye_temperature_of_the_mean_frequency_K": 733, "widest_gap_cm-1": 75, "branch_groups": [{"branches": 7, "range_cm-1": [0, 154], "kinetic_energy_percent": {"F": 59, "As": 31, "O": 10}}, {"branches": 4, "range_cm-1": [168, 232], "kinetic_energy_percent": {"F": 73, "As": 19}}, {"branches": 4, "range_cm-1": [243, 317], "kinetic_energy_percent": {"F": 70, "O": 16, "As": 14}}, {"branches": 5, "range_cm-1": [330, 411], "kinetic_energy_percent": {"F": 62, "As": 20, "O": 18}}, {"branches": 1, "range_cm-1": [486, 501], "kinetic_energy_percent": {"O": 80, "F": 12}}, {"branches": 1, "range_cm-1": [533, 554], "kinetic_energy_percent": {"O": 79, "F": 15}}, {"branches": 1, "range_cm-1": [618, 626], "kinetic_energy_percent": {"F": 87}}, {"branches": 1, "range_cm-1": [662, 678], "kinetic_energy_percent": {"F": 81, "As": 17}}, {"branches": 2, "range_cm-1": [709, 756], "kinetic_energy_percent": {"F": 76, "As": 23}}, {"branches": 2, "range_cm-1": [775, 818], "kinetic_energy_percent": {"F": 76, "As": 20}}, {"branches": 2, "range_cm-1": [840, 946], "kinetic_energy_percent": {"O": 82, "As": 15}}], "zero_point_energy_meV_per_atom": 71.0, "vibrational_free_energy_meV_per_atom": {"50 K": 71, "100 K": 68, "200 K": 56, "298 K": 38, "600 K": -55, "1000 K": -231}, "vibrational_entropy_J_per_K_mol_atoms": {"50 K": 2.7, "100 K": 7.0, "200 K": 15.0, "298 K": 21.7, "600 K": 36.2, "1000 K": 48.2}, "isochoric_heat_capacity_J_per_K_mol_atoms": {"50 K": 4.2, "100 K": 8.6, "200 K": 14.7, "298 K": 18.3, "600 K": 22.7, "1000 K": 24.1}, "isochoric_specific_heat_at_298_K_J_per_g_K": 0.62, "mean_on_site_force_constant_N_per_m": {"As": 804, "O": 318, "F": 209}, "rms_displacement_along_one_axis_at_298_K_Å": null, "rms_displacement_along_one_axis_at_0_K_Å": null, "rms_displacement_by_axis_at_298_K_Å": null}, "ground_state": {"method": "r²SCAN+rVV10", "program": "dft", "energy_above_hull_meV_per_atom": 6, "magnetic_order": "none"}, "notes_on_the_results": {"notes": ["No mode is imaginary at the wavevectors that were calculated. Between them the interpolation dips to 12i cm⁻¹ in a few modes, which is probably its own error. Calculated directly at q = (0, 1/8, 0), where it gave 9i, the lowest mode is 10 cm⁻¹.", "The zone's boundary is listed only where a wave doubles the cell. The softest mode there has 47% of its kinetic energy on As and 45% on F. F moves furthest.", "The displacements are unsettled and may be far off, and the sums at 50 to 200 K are less sure than the rest, since they rest on the longest waves, which the interpolation makes too soft.", "The dispersion's lines are in the reciprocal axes of the conventional cell, and run from Γ up to the wave that doubles the primitive cell. A point with * is interpolated, which is least sure for the lowest branches, and can make a real mode imaginary. At ζ = 0 the longitudinal modes have their shift for that direction. Here the interpolation may well make the lowest modes too soft.", "The remaining notes are on the crystal's structure and ground state.", "The crystal's relaxation moved far from the starting structure.", "The crystal lies 6 meV per atom above another structure of this formula, one from our own calculations in space group P-1, made of separate As₄O₄F₁₂ molecules."]}, "run_times": {"this_property": ["r²SCAN+rVV10 single point, 64 runs (10 atoms, 144 k-points): 13 to 26 s each on 4 vCPUs (AMD EPYC), summing to 18 min.", "r²SCAN+rVV10 single point, 247 runs: from 6 s (20 atoms, 72 k-points) to 56 s (80 atoms, 18 k-points) on 16 vCPUs, summing to 62 min.", "r²SCAN DFPT permittivity and Born charges with their ground state (10 atoms, 90 k-points, further k-points of its own for the field's response): 23 s on 16 vCPUs (AMD EPYC).", "phonopy, phonon spectrum and thermal properties from given force constants (10 atoms): 5 s on 4 vCPUs (AMD EPYC).", "phonopy, phonon density of states from given force constants (10 atoms): 3 s on 4 vCPUs (AMD EPYC).", "phonopy, phonon dispersion from given force constants (10 atoms): 2 s on 4 vCPUs (AMD EPYC).", "Together these used 18 vCPU-hours."]}}